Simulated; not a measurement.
{"property": "migration barrier, by several methods", "host": "BaS", "host_structure": "rock-salt", "defect": "vacancy of S", "charge": 2, "unpaired_electrons": 0, "definition": "One hop of an atom of S into the fully charged vacancy, over the shortest distance between two sites of that element (in r²SCAN's perfect crystal, 4.54 Å), counted from the lower of its two ends. It had one elastic band, and no other path or form was sought, so it needn't be the barrier to long-range diffusion. That charge needn't be the stable one.", "in_every_method": "The structures are r²SCAN's, in fixed supercells on the host's r²SCAN lattice, and the other methods' values are at those. A method shares the doubts of those that it builds on. There is no zero-point, thermal or spin–orbit term, and the two functionals have no added dispersion term. The supercells have no spin polarisation. A charged cell has a uniform background, and no correction, which would nearly cancel in a barrier.", "check_against_measurements": "The measured barriers were in cubic halides, LiH, MgO and SrTiO₃, and all but one were under 1 eV, so they say little of other oxides, nitrides or higher charges, whose errors may be several times as large.", "methods": [{"method": "r²SCAN", "program": "dft", "how": "Plane-wave PAW DFT at 520 eV, in 216 sites. The structures were relaxed with Γ alone, and the value is from single points with one mean-value k-point.", "known_error": "It missed 18 measured barriers of vacancies in simple salts and oxides by 0.10 eV on average (at worst 0.34 too low).", "barrier_eV": 1.52, "energies_of_the_band's_images_as_relaxed_eV": [0.0, 0.31, 1.13, 1.5, 1.13, 0.31, 0.0]}, {"method": "HSE06", "program": "dft", "how": "r²SCAN's value, plus the change from r²SCAN to HSE06 in self-consistent single points, in 64 sites at 520 eV with one mean-value k-point.", "known_error": "It missed 18 measured barriers of vacancies in simple salts and oxides by 0.12 eV on average (at worst 0.38 too low).", "barrier_eV": 1.48}, {"method": "RPA+ on r²SCAN's orbitals", "program": "dft", "how": "r²SCAN's value, plus the change from r²SCAN to exact exchange with random-phase correlation and a local short-range correction, evaluated once on r²SCAN's orbitals. That is for the whole cell of 64 sites at 500 eV, without the cores' correlation, at the one k-point (½, ½, 0).", "known_error": "It missed 18 measured barriers of vacancies in simple salts and oxides by 0.09 eV on average (at worst 0.33 too low). Another k-point moved its change by up to 0.24 eV in a test with a small gap, and by 0.03 or less in four others.", "barrier_eV": 1.65, "each_run_with_its_scf": ["20.2 minutes on 32 vCPUs, with 19 GiB", "19.4 minutes on 32 vCPUs, with 19 GiB"]}, {"method": "RPA+ on HSE06's orbitals", "program": "dft", "how": "HSE06's value, plus the change from HSE06 to exact exchange with random-phase correlation and a local short-range correction, evaluated once on HSE06's orbitals. That is for the whole cell of 64 sites at 500 eV, without the cores' correlation, at the one k-point (½, ½, 0).", "known_error": "It missed 18 measured barriers of vacancies in simple salts and oxides by 0.09 eV on average (at worst 0.34 too low). Other k-points moved its change by up to 0.05 eV in five hops in Si and Ge.", "barrier_eV": 1.64, "each_run_with_its_scf": ["25.4 minutes on 32 vCPUs, with 26 GiB", "21.5 minutes on 32 vCPUs, with 26 GiB"]}, {"method": "CCSD(T) embedded in RPA+", "program": "dft", "how": "The value in RPA+ on HSE06's orbitals, plus the change when coupled cluster with singles, doubles and perturbative triples replaces it for 64 electrons on and around 1 S and 7 Ba, in the same cell and at the same k-point. It keeps about 8 to 11 virtual natural orbitals for each occupied one, with an MP2 correction for more. The rest of the crystal stays in RPA+.", "known_error": "It missed 18 measured barriers of vacancies in simple salts and oxides by 0.09 eV on average (at worst 0.34 too low). A larger region or more virtual orbitals moved it by up to 0.03 eV in five simple closed-shell hops.", "barrier_eV": 1.64, "each_run_with_its_scf_and_rpa": ["69.8 minutes on 60 vCPUs, with 51 GiB", "41.9 minutes on 60 vCPUs, with 50 GiB"]}], "warnings_in_those_runs": {"correlation_precision": "With these settings, the correlated method runs partly below double precision."}, "structures": {"about": "r²SCAN's places in the smaller cell, in Å, of the atoms near the change, at the minimum and then at the saddle, where like atoms are paired by nearness. A star marks CCSD(T)'s region.", "unit_cell_ang": [[6.427, 0.0, 0.0], [0.0, 6.427, 0.0], [0.0, 0.0, 6.427]], "supercell_ang": [[12.854, 0.0, 0.0], [0.0, 12.854, 0.0], [0.0, 0.0, 12.854]], "atoms": ["S* 0.00 0.00 0.00 → -1.56 0.38 1.55", "Ba* -3.16 0.00 -0.27 → -3.55 0.00 -0.44", "Ba* 0.27 0.00 3.16 → 0.44 0.00 3.55", "Ba* 0.06 3.22 -0.06 → -0.11 3.20 0.11", "Ba* 0.06 -3.22 -0.06 → -0.05 -3.31 0.05", "Ba* 0.09 0.00 -3.27 → 0.04 0.00 -3.34", "Ba* 3.27 0.00 -0.09 → 3.34 0.00 -0.04", "Ba* -3.16 3.43 3.16 → -3.00 3.20 3.00"]}, "run_times": ["r²SCAN relaxation of the crystal, in the DFT code (8 atoms): 14 s on 16 vCPUs (AMD EPYC).", "r²SCAN relaxation, in the DFT code, 4 runs (63 to 215 atoms): 21 to 101 s each on 16 vCPUs (AMD EPYC).", "r²SCAN elastic band, in the DFT code, 2 runs (63 to 215 atoms): 55 to 220 s each on 32 vCPUs (AMD EPYC).", "r²SCAN single point, in the DFT code, 4 runs (63 to 215 atoms): 11 to 111 s each on 16 vCPUs (AMD EPYC).", "HSE06 single point, in the DFT code, 2 runs (63 atoms): 70 to 74 s each on 16 vCPUs (AMD EPYC).", "RPA+ single point on r²SCAN's orbitals, in the DFT code, 2 runs (63 atoms): 1,165 to 1,213 s each on 32 vCPUs (AMD EPYC).", "RPA+ single point on HSE06's orbitals, in the DFT code, 2 runs (63 atoms): 1,292 to 1,524 s each on 32 vCPUs (AMD EPYC).", "CCSD(T) within RPA+ single point on HSE06's orbitals, in the DFT code, 2 runs (63 atoms): 2,512 to 4,192 s each on 60 vCPUs (AMD EPYC, Intel Xeon)."]}